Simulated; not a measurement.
{"title": "Native point defects in Rh2Si", "crystal": {"formula": "Rh2Si", "structure": "space group Pnma", "space group": "Pnma (62)", "r²SCAN conventional cell's edges in Å, and its angles": [5.46, 3.923, 7.362, 90.0, 90.0, 90.0]}, "method": "Plane-wave PAW DFT in our DFT code, in a periodic cell of 96 sites, at the perfect crystal's lattice at 0 K, with no spin–orbit coupling or zero-point energy. The learned potential PET-MAD proposed the starting structures, and gives none of the values. Structures and vibrations are r²SCAN's, without spin, with 0.25 eV of Gaussian smearing and k-points about 0.23 Å⁻¹ apart. Energies are single points on an interpolated mesh that is three times as fine, extrapolated from 0.15 eV of smearing to none, each with a search for lower electronic and magnetic states at 0.40 Å⁻¹. PBEsol and RPBE take those structures, scaled to their own volumes of the crystal. The smooth cutoff's middle is 450 eV in r²SCAN and 360 eV in the others. Each energy is corrected to zero pressure, by r²SCAN's stress and bulk modulus. The vibrations of 5 higher forms were run separately, in 54 minutes on an H100, and aren't among its listed runs.", "lab_check": "This method missed its lab check. The main method differed from the measured values of 12 energies of vacancies' formation and migration by 12% on average; 5 elements' activation energies of self-diffusion by 3% on average; 5 elements' diffusion coefficients at high temperatures by a factor of 6.9 on average (all too low); 7 tracers' activation energies in compounds by 27% on average (5 too high); and 4 tracers' diffusion coefficients in compounds by a factor of 110 on average (all too low). Those are in Al, Co, Cu, Mo, MoSi2, Ni2Si, Ni3Al, NiAl, TiAl and W, and we found no firm value for Ru, Rh or Ir. Only the compounds' tracers were outside our limits. Compounds were taken as exactly stoichiometric, though a slight excess of one element can move their energies by more than these misses.", "our_tests": "In r²SCAN, in five or six crystals of high symmetry, cells of over twice the size moved 24 single defects' formation energies by 2% on average (0.13 eV at most), and 10 vacancies' barriers by 2% (0.08 eV). One of those cells' 9 searches for an interstitial missed its lowest form, by 0.2 eV. Denser k-points moved such energies by under 1% on average, and prefactors by up to threefold. A second search, on another potential, repeated 20 of 20 defects' barriers, and VASP's single points differed on 13 by under 1% on average (0.04 eV at most). A search can still miss a lower form or route. ", "about": "Defects are dilute and in equilibrium, which a real film may be far from at 400 °C or less. All methods take their entropies from r²SCAN's classical harmonic vibrations, with any under 1.0 THz raised to that, and with an even thermal expansion to first order. Electrons' and spins' entropies are left out. A compound's formation energies are effective ones: the slope of the Arrhenius plot of a defect's number at 300 °C, at a fixed composition, which is about zero for the defect that holds an excess. An excess of either element is held in solution, though a real crystal may shed it as another phase. Lengths are in Å, volumes in Å³, charges in e and moments in μB. Bader charges are rough, and are left out where the program found their basins unstable.", "search": "Each unlike site's vacancy or antisite was shaken, and an extra atom was tried in the holes and as dumbbells. DFT relaxed the lowest few of each. A compound's vacancy may fall lower by taking in an atom of the other element, which isn't sought here.", "supercell": [[-10.9202, 0.0, 0.0], [-5.4601, -7.8453, -7.3621], [5.4601, -7.8453, 7.3621]], "perfect crystal, in r²SCAN": {"Si": {"mean Bader charge": 1.01, "mean Bader volume": 9.3}, "Rh": {"mean Bader charge": -0.51, "mean Bader volume": 15.1}}, "sets of far-apart defects that keep the composition, eV": {"the vacancies of one formula unit": {"r²SCAN": 4.24, "PBEsol": 4.77, "RPBE": 4.01}, "one antisite of each kind": {"r²SCAN": 4.14, "PBEsol": 4.15, "RPBE": 3.86}, "Rh's vacancy and interstitial": {"r²SCAN": 5.54, "PBEsol": 5.85, "RPBE": 5.14}, "Si's vacancy and interstitial": {"r²SCAN": 5.41, "PBEsol": 5.74, "RPBE": 4.99}}, "defects": [{"defect": "Rh vacancy", "stoichiometric": {"effective formation energy, eV": {"r²SCAN": 1.41, "PBEsol": 1.57, "RPBE": 1.33}, "log10 of its share of the sites at 400 °C": {"r²SCAN": -10.3, "PBEsol": -11.6, "RPBE": -9.8}}, "0.2 at.% more Rh": {"effective formation energy, eV": {"r²SCAN": 1.88, "PBEsol": 2.09, "RPBE": 1.78}, "log10 of its share of the sites at 400 °C": {"r²SCAN": -13.0, "PBEsol": -14.5, "RPBE": -12.2}}, "0.2 at.% more Si": {"effective formation energy, eV": {"r²SCAN": 0.5, "PBEsol": 0.7, "RPBE": 0.49}, "log10 of its share of the sites at 400 °C": {"r²SCAN": -5.1, "PBEsol": -6.6, "RPBE": -5.0}}, "r²SCAN relaxation volume": -3.3, "in r²SCAN": {"parts": [{"part": "Rh vacancy", "site's multiplicity and symmetry": "4, .m.", "neighbours": {"Si": "3 at 2.48, 2 at 2.82", "Rh": "2 at 2.69, 1 at 2.75, 2 at 2.77, 1 at 2.83, 1 at 2.85, 1 at 2.86"}, "neighbours in the perfect cell": {"Si": "3 at 2.48, 2 at 2.80", "Rh": "2 at 2.77, 3 at 2.80, 3 at 2.84"}, "neighbours' mean Bader charges": {"Si": 1.02, "Rh": -0.6}}]}, "structure": {"elements, in order": "Si32Rh63", "positions": [[-1.2695, -10.7857, 2.8892], [-4.2546, -8.826, 4.482], [-3.9234, -10.7776, 0.7622], [-6.9691, -0.9807, -0.7907], [-1.2689, -6.8666, 2.8894], [-4.2423, -4.9143, 4.4534], [-3.9243, -6.8746, 0.7628], [-6.9669, -12.73, -0.7679], [-6.6743, -10.7894, -4.4477], [-9.6928, -8.8261, -2.8951], [-3.9532, -2.9401, 0.784], [-6.9401, -8.8262, -0.7455], [-6.6744, -6.8625, -4.4478], [-9.703, -4.8927, -2.9088], [-3.9529, -14.7121, 0.7838], [-6.967, -4.9219, -0.7679], [-6.6777, -10.7839, 2.8912], [1.2246, -8.8261, 4.4606], [-9.4116, -10.7844, 0.7853], [-1.5125, -0.9807, -0.7956], [-6.6781, -6.8681, 2.891], [1.2184, -4.9022, 4.4596], [-9.4113, -6.8678, 0.7851], [-1.5044, -12.7535, -0.7793], [-12.143, -10.7874, -4.4661], [-4.2393, -8.8259, -2.8868], [-9.4137, -2.9451, 0.7773], [-1.5043, -8.826, -0.7877], [-12.1428, -6.8648, -4.4661], [-4.241, -4.9045, -2.9021], [-9.414, -14.7067, 0.7775], [-1.5044, -4.8987, -0.7792], [-5.6117, -2.9375, -2.25], [-2.5748, -8.8261, 1.4189], [-8.3407, -2.9319, -1.454], [-3.6582, -10.7424, 3.1449], [-1.8826, -8.8263, 4.1813], [-0.8601, -10.7954, 0.5141], [-10.0646, -0.9805, -0.4978], [-5.3179, -4.8913, 2.2413], [-0.1516, -6.8694, 5.1122], [-2.5952, -4.9179, 1.4525], [-2.8806, -6.8748, 5.908], [-3.6568, -6.9096, 3.1449], [-1.8711, -4.9023, 4.21], [-0.8599, -6.8567, 0.5143], [-10.0479, -12.7537, -0.5228], [-10.7769, -8.8261, -5.126], [-5.5933, -10.7856, -2.2233], [-8.0496, -8.826, -5.9191], [-8.3159, -10.772, -1.4192], [-9.0461, -10.7821, -4.1942], [-7.3127, -8.826, -3.1474], [-0.8759, -2.9438, 0.5245], [-10.0606, -8.8261, -0.5152], [-5.3177, -12.7612, 2.241], [-5.5934, -6.8664, -2.2234], [-2.5951, -12.734, 1.4527], [-8.3161, -6.8801, -1.4193], [-9.0462, -6.8702, -4.1942], [-7.3317, -4.9043, -3.1521], [-0.8761, -14.7081, 0.5244], [-10.0479, -4.8983, -0.5227], [0.135, -8.8263, 2.2486], [-11.0729, -2.9179, -2.2568], [-8.0321, -8.8263, 1.454], [-2.8634, -2.9324, -1.4513], [1.8628, -10.7859, 3.1685], [-7.3158, -8.826, 4.1294], [-6.2855, -10.7917, 0.5522], [-4.5929, -0.9808, -0.5214], [0.1341, -4.9093, 2.2451], [-5.6127, -6.8888, 5.1047], [-8.0493, -4.9105, 1.4467], [2.5969, -6.8746, 5.9107], [1.8624, -6.8663, 3.1683], [-7.3257, -4.9071, 4.1972], [-6.2861, -6.8605, 0.552], [-4.5869, -12.7553, -0.5183], [-5.3263, -8.8259, -5.1147], [-11.0552, -10.7926, -2.2453], [-13.5088, -8.8259, -5.9207], [-2.8608, -10.7884, -1.4483], [-3.5978, -10.7861, -4.1998], [-12.7819, -8.826, -3.1682], [-6.3343, -2.9452, 0.5071], [-4.5711, -8.826, -0.5073], [0.1341, -12.7425, 2.2455], [-11.0552, -6.8596, -2.2451], [-8.0492, -12.7415, 1.4466], [-2.8608, -6.8635, -1.4479], [-3.5975, -6.8657, -4.1996], [-12.785, -4.8996, -3.1649], [-6.3341, -14.7068, 0.5069], [-4.5872, -4.8969, -0.518]]}}, {"defect": "Rh vacancy", "stoichiometric": {"effective formation energy, eV": {"r²SCAN": 1.44, "PBEsol": 1.53, "RPBE": 1.34}, "log10 of its share of the sites at 400 °C": {"r²SCAN": -10.3, "PBEsol": -11.0, "RPBE": -9.6}}, "0.2 at.% more Rh": {"effective formation energy, eV": {"r²SCAN": 1.91, "PBEsol": 2.04, "RPBE": 1.78}, "log10 of its share of the sites at 400 °C": {"r²SCAN": -12.9, "PBEsol": -13.9, "RPBE": -12.0}}, "0.2 at.% more Si": {"effective formation energy, eV": {"r²SCAN": 0.53, "PBEsol": 0.66, "RPBE": 0.5}, "log10 of its share of the sites at 400 °C": {"r²SCAN": -5.1, "PBEsol": -6.1, "RPBE": -4.9}}, "r²SCAN relaxation volume": -5.3, "in r²SCAN": {"parts": [{"part": "Rh vacancy", "site's multiplicity and symmetry": "4, .m.", "neighbours": {"Si": "1 at 2.28, 3 at 2.35", "Rh": "3 at 2.67, 2 at 2.69, 1 at 2.78, 2 at 2.82"}, "neighbours in the perfect cell": {"Si": "1 at 2.39, 1 at 2.41, 2 at 2.44", "Rh": "2 at 2.77, 5 at 2.81, 1 at 2.85"}, "neighbours' mean Bader charges": {"Si": 0.99, "Rh": -0.5}}]}}, {"defect": "Si vacancy", "stoichiometric": {"effective formation energy, eV": {"r²SCAN": 1.43, "PBEsol": 1.71, "RPBE": 1.35}, "log10 of its share of the sites at 400 °C": {"r²SCAN": -11.0, "PBEsol": -13.1, "RPBE": -10.4}}, "0.2 at.% more Rh": {"effective formation energy, eV": {"r²SCAN": 0.48, "PBEsol": 0.68, "RPBE": 0.46}, "log10 of its share of the sites at 400 °C": {"r²SCAN": -5.8, "PBEsol": -7.2, "RPBE": -5.6}}, "0.2 at.% more Si": {"effective formation energy, eV": {"r²SCAN": 3.25, "PBEsol": 3.46, "RPBE": 3.04}, "log10 of its share of the sites at 400 °C": {"r²SCAN": -21.4, "PBEsol": -23.0, "RPBE": -19.8}}, "r²SCAN relaxation volume": -6.0, "in r²SCAN": {"parts": [{"part": "Si vacancy", "neighbours": {"Rh": "1 at 2.25, 1 at 2.36, 2 at 2.39, 3 at 2.51, 2 at 2.79"}, "neighbours in the perfect cell": {"Rh": "1 at 2.39, 1 at 2.41, 2 at 2.44, 3 at 2.48, 2 at 2.80"}, "neighbours' mean Bader charges": {"Rh": -0.41}}]}, "structure": {"elements, in order": "Si31Rh64", "positions": [[-4.1674, -8.8427, 4.4586], [-3.873, -10.7872, 0.8225], [-6.9632, -0.9731, -0.7676], [-1.2032, -6.8584, 2.9133], [-4.256, -4.9106, 4.4561], [-3.9393, -6.8714, 0.7864], [-6.9566, -12.7361, -0.7731], [-6.7079, -10.7875, -4.4731], [-9.716, -8.8186, -2.9061], [-3.9451, -2.9419, 0.7781], [-6.9564, -8.8385, -0.7731], [-6.6628, -6.8711, -4.4489], [-9.627, -4.8867, -2.9033], [-3.9395, -14.7032, 0.7865], [-6.9631, -4.9109, -0.7677], [-6.7618, -10.7873, 2.876], [1.0996, -8.8392, 4.404], [-9.51, -10.7872, 0.802], [-1.5152, -0.9961, -0.8066], [-6.6958, -6.8866, 2.8988], [1.2348, -4.8929, 4.465], [-9.4313, -6.8679, 0.7813], [-1.5225, -12.7554, -0.7636], [-12.1111, -10.7873, -4.4437], [-4.2255, -8.8366, -2.8971], [-9.4108, -2.9421, 0.7784], [-1.5228, -8.8192, -0.7636], [-12.1563, -6.8427, -4.4634], [-4.3607, -4.89, -2.9582], [-9.4311, -14.7068, 0.7812], [-1.5153, -4.8875, -0.8068], [-5.3114, -8.8407, 2.2831], [-5.606, -2.942, -2.187], [-2.5758, -8.7995, 1.4789], [-8.3096, -2.9421, -1.4648], [-3.4568, -10.7874, 3.179], [-1.7816, -8.8586, 4.1931], [-0.9421, -10.7872, 0.5548], [-10.0526, -0.9939, -0.5318], [-5.3209, -4.9168, 2.2343], [-0.1265, -6.8305, 5.1374], [-2.5923, -4.8866, 1.4458], [-2.8594, -6.8907, 5.9089], [-3.5734, -6.8687, 3.1718], [-1.8755, -4.8932, 4.2093], [-0.8845, -6.8363, 0.5051], [-10.0657, -12.7649, -0.5251], [-10.781, -8.8124, -5.1278], [-5.5942, -10.7874, -2.2408], [-8.0523, -8.8426, -5.9163], [-8.3312, -10.7872, -1.3983], [-9.0879, -10.7873, -4.1802], [-7.3354, -8.8362, -3.1529], [-0.8657, -2.942, 0.4991], [-10.0659, -8.8096, -0.5252], [-5.3114, -12.7341, 2.2834], [-5.5866, -6.8989, -2.2246], [-2.5758, -12.7749, 1.479], [-8.3195, -6.8387, -1.4534], [-9.033, -6.8607, -4.1904], [-7.2415, -4.8708, -3.169], [-0.8842, -14.7382, 0.5052], [-10.0528, -4.8903, -0.5318], [0.1231, -8.7927, 2.1767], [-11.0411, -2.9421, -2.3263], [-8.0509, -8.8502, 1.4339], [-2.8733, -2.9419, -1.4468], [1.7757, -10.7871, 3.1591], [-7.3961, -8.8359, 4.1886], [-6.2732, -10.7874, 0.5314], [-4.5843, -0.9665, -0.5228], [0.1377, -4.8914, 2.2425], [-5.5998, -6.8954, 5.1029], [-8.0506, -4.9137, 1.4333], [2.5912, -6.8554, 5.9152], [1.8502, -6.8589, 3.1597], [-7.3098, -4.9128, 4.2003], [-6.3163, -6.884, 0.5207], [-4.5707, -12.7324, -0.4962], [-5.3223, -8.8382, -5.1197], [-11.0639, -10.7873, -2.1965], [-13.5108, -8.8157, -5.9288], [-2.8671, -10.7875, -1.4536], [-3.5725, -10.7874, -4.2042], [-12.7701, -8.8166, -3.1618], [-6.3164, -2.9419, 0.5159], [-4.5706, -8.8424, -0.4963], [0.123, -12.7815, 2.1769], [-11.0599, -6.8337, -2.2596], [-8.051, -12.7245, 1.4339], [-2.8689, -6.8738, -1.4469], [-3.6102, -6.8705, -4.2024], [-12.8566, -4.8934, -3.1736], [-6.3165, -14.6905, 0.5208], [-4.5842, -4.9173, -0.5228]]}}, {"defect": "Rh on Si's site", "stoichiometric": {"effective formation energy, eV": {"r²SCAN": 1.42, "PBEsol": 1.54, "RPBE": 1.33}, "log10 of its share of the sites at 400 °C": {"r²SCAN": -10.6, "PBEsol": -11.4, "RPBE": -9.9}}, "0.2 at.% more Rh": {"effective formation energy, eV": {"r²SCAN": 0.0, "PBEsol": 0.0, "RPBE": 0.0}, "log10 of its share of the sites at 400 °C": {"r²SCAN": -2.7, "PBEsol": -2.7, "RPBE": -2.7}}, "0.2 at.% more Si": {"effective formation energy, eV": {"r²SCAN": 4.14, "PBEsol": 4.17, "RPBE": 3.87}, "log10 of its share of the sites at 400 °C": {"r²SCAN": -26.2, "PBEsol": -26.3, "RPBE": -24.1}}, "r²SCAN relaxation volume": 4.0, "in r²SCAN": {"parts": [{"part": "Rh on Si's site", "neighbours": {"Rh": "1 at 2.46, 5 at 2.55, 1 at 2.59, 3 at 2.81"}, "Bader charge": -0.02, "Bader volume": 13.5}]}, "structure": {"elements, in order": "Si31Rh65", "positions": [[-4.217, -8.8236, 4.4843], [-3.9065, -10.7873, 0.8131], [-6.9665, -0.9698, -0.7511], [-1.2315, -6.8214, 2.9055], [-4.2383, -4.9154, 4.4542], [-3.9291, -6.8868, 0.7956], [-6.9542, -12.7397, -0.7732], [-6.6823, -10.7873, -4.4646], [-9.6983, -8.8139, -2.9079], [-3.942, -2.942, 0.7787], [-6.9542, -8.8349, -0.773], [-6.6916, -6.9081, -4.4566], [-9.6772, -4.9057, -2.8776], [-3.9292, -14.6878, 0.7957], [-6.9665, -4.9141, -0.7512], [-6.7509, -10.7873, 2.8787], [1.1424, -8.8213, 4.4362], [-9.4478, -10.7873, 0.7733], [-1.5301, -0.9998, -0.8048], [-6.6748, -6.8808, 2.8974], [1.2323, -4.8927, 4.4675], [-9.423, -6.8548, 0.7718], [-1.5221, -12.7692, -0.8079], [-12.1311, -10.7873, -4.4543], [-4.2278, -8.8366, -2.8947], [-9.4297, -2.942, 0.7862], [-1.522, -8.8054, -0.808], [-12.1351, -6.8484, -4.4647], [-4.3177, -4.908, -2.926], [-9.4229, -14.7198, 0.7717], [-1.5303, -4.884, -0.8047], [-5.3139, -8.8412, 2.2709], [-5.6127, -2.9419, -2.1017], [-2.5513, -8.8514, 1.4444], [-8.3334, -2.9421, -1.4184], [-3.5748, -10.7874, 3.2319], [-1.8311, -8.8096, 4.2412], [-0.8957, -10.7873, 0.3826], [-10.0717, -0.989, -0.5166], [-5.3126, -4.9126, 2.2414], [-0.1304, -6.8377, 5.1314], [-2.5905, -4.8991, 1.4487], [-2.8636, -6.8686, 5.9343], [-3.5848, -6.8746, 3.1731], [-1.8671, -4.8895, 4.2105], [-0.8976, -6.8394, 0.4876], [-10.0637, -12.7576, -0.5364], [-10.7726, -8.8166, -5.1207], [-5.5937, -10.7873, -2.2354], [-8.0505, -8.8301, -5.9133], [-8.3218, -10.7873, -1.419], [-9.0539, -10.7873, -4.2024], [-7.3272, -8.8398, -3.1515], [-0.8823, -2.9419, 0.5054], [-10.0637, -8.817, -0.5363], [-5.314, -12.7335, 2.271], [-5.5905, -6.8915, -2.2306], [-2.5513, -12.7233, 1.4444], [-8.3237, -6.8606, -1.4278], [-9.0448, -6.8546, -4.1889], [-7.2913, -4.9198, -3.1212], [-0.8974, -14.7352, 0.4875], [-10.0718, -4.895, -0.5165], [0.1661, -8.6509, 2.1799], [-11.075, -2.9419, -2.2766], [-8.0472, -8.8412, 1.4329], [-2.8945, -2.9419, -1.4458], [1.7397, -10.7873, 3.1655], [-7.3834, -8.8417, 4.1837], [-6.294, -10.7873, 0.5272], [-4.5807, -0.9577, -0.504], [0.1376, -4.8928, 2.2402], [-5.614, -6.8856, 5.1059], [-8.048, -4.9062, 1.4339], [2.5827, -6.8636, 5.9074], [1.8878, -6.8322, 3.1638], [-7.3132, -4.9025, 4.1841], [-6.3101, -6.8819, 0.5269], [-4.5725, -12.7366, -0.5001], [-5.3224, -8.8365, -5.1218], [-11.0395, -10.7872, -2.2599], [-13.5082, -8.823, -5.9283], [-2.8944, -10.7873, -1.4867], [-3.5879, -10.7874, -4.2094], [-12.7733, -8.8267, -3.1781], [-6.3113, -2.942, 0.5393], [-4.5725, -8.838, -0.5001], [0.1662, -12.9237, 2.1799], [-11.0741, -6.8437, -2.2562], [-8.0472, -12.7333, 1.4331], [-2.8774, -6.8657, -1.4547], [-3.5723, -6.8971, -4.1983], [-12.8435, -4.8874, -3.1783], [-6.3101, -14.6925, 0.527], [-4.5807, -4.9262, -0.5042], [-1.0476, -10.7873, 2.8349]]}}, {"defect": "Si on Rh's site", "stoichiometric": {"effective formation energy, eV": {"r²SCAN": 2.72, "PBEsol": 2.64, "RPBE": 2.53}, "log10 of its share of the sites at 400 °C": {"r²SCAN": -18.3, "PBEsol": -17.8, "RPBE": -16.9}}, "0.2 at.% more Rh": {"effective formation energy, eV": {"r²SCAN": 4.14, "PBEsol": 4.18, "RPBE": 3.86}, "log10 of its share of the sites at 400 °C": {"r²SCAN": -26.2, "PBEsol": -26.5, "RPBE": -24.1}}, "0.2 at.% more Si": {"effective formation energy, eV": {"r²SCAN": -0.01, "PBEsol": 0.01, "RPBE": -0.01}, "log10 of its share of the sites at 400 °C": {"r²SCAN": -2.7, "PBEsol": -3.0, "RPBE": -2.8}}, "r²SCAN relaxation volume": 1.7, "in r²SCAN": {"parts": [{"part": "Si on Rh's site", "site's multiplicity and symmetry": "4, .m.", "neighbours": {"Rh": "1 at 2.47, 2 at 2.54, 2 at 2.64, 2 at 2.72, 1 at 2.80", "Si": "3 at 2.59, 1 at 2.63"}, "Bader charge": 0.64, "Bader volume": 10.8}]}, "structure": {"elements, in order": "Si33Rh63", "positions": [[-0.8897, -10.7873, 2.8914], [-4.2414, -8.7016, 4.569], [-3.9997, -10.7869, 0.6835], [-6.9256, -0.9823, -0.7963], [-1.2547, -6.8869, 2.9041], [-4.2385, -4.9096, 4.4548], [-3.9246, -6.9149, 0.7773], [-6.9955, -12.7724, -0.7804], [-6.6977, -10.7874, -4.4654], [-9.6986, -8.8196, -2.9075], [-3.9044, -2.942, 0.764], [-6.9961, -8.8026, -0.7801], [-6.7143, -6.8425, -4.4574], [-9.7013, -5.0281, -2.7934], [-3.9241, -14.6597, 0.7772], [-6.9257, -4.9015, -0.7959], [-6.8439, -10.7877, 2.8259], [1.2526, -8.7986, 4.4816], [-9.3401, -10.7873, 0.7509], [-1.5727, -0.9718, -0.7665], [-6.656, -6.8777, 2.8923], [1.2171, -4.9067, 4.4587], [-9.4365, -6.8199, 0.7774], [-1.4714, -12.7272, -0.7891], [-12.132, -10.7872, -4.4614], [-4.243, -8.8226, -2.9033], [-9.472, -2.9419, 0.8084], [-1.4706, -8.847, -0.7897], [-12.1163, -6.8511, -4.4701], [-4.2079, -4.9307, -2.8805], [-9.4372, -14.7546, 0.7775], [-1.5724, -4.9122, -0.7664], [-3.4517, -10.7873, 3.256], [-5.2056, -9.0512, 2.3299], [-5.6078, -2.9418, -2.176], [-2.6097, -8.9493, 1.4393], [-8.3171, -2.9417, -1.3751], [-1.9241, -8.9628, 4.1354], [-0.7887, -10.787, 0.5065], [-10.1361, -1.0097, -0.5047], [-5.3158, -4.9183, 2.2463], [-0.1543, -6.9082, 5.0876], [-2.6005, -4.92, 1.4661], [-2.8663, -6.9306, 5.928], [-3.6105, -6.9076, 3.147], [-1.8798, -4.9252, 4.2045], [-0.9016, -6.8885, 0.5161], [-10.0021, -12.7706, -0.507], [-10.7759, -8.8108, -5.1159], [-5.6025, -10.7875, -2.2742], [-8.0606, -8.8096, -5.896], [-8.3259, -10.7876, -1.4776], [-9.0625, -10.7873, -4.2059], [-7.3398, -8.8043, -3.1573], [-0.927, -2.942, 0.5197], [-10.0015, -8.8039, -0.5071], [-5.2073, -12.5258, 2.3298], [-5.6142, -6.8212, -2.2741], [-2.6105, -12.6228, 1.4407], [-8.3262, -6.7986, -1.4342], [-9.07, -6.8221, -4.2153], [-7.3839, -4.7668, -3.226], [-0.9028, -14.6857, 0.5164], [-10.1356, -4.874, -0.5048], [0.1566, -8.7487, 2.243], [-10.8344, -2.9423, -2.5596], [-8.026, -8.8327, 1.471], [-2.867, -2.9418, -1.4552], [1.7702, -10.7873, 3.1924], [-7.3159, -8.8109, 4.1944], [-6.3691, -10.7876, 0.4627], [-4.562, -0.9582, -0.5024], [0.1297, -4.9059, 2.2467], [-5.6212, -6.8163, 5.1318], [-8.0427, -4.8893, 1.4091], [2.5819, -6.8413, 5.9045], [1.8958, -6.8366, 3.1485], [-7.3245, -4.8879, 4.187], [-6.2987, -6.8812, 0.5409], [-4.6154, -12.7515, -0.5374], [-5.3306, -8.8234, -5.1154], [-11.0458, -10.7872, -2.2339], [-13.5029, -8.8397, -5.9532], [-2.8514, -10.7871, -1.4455], [-3.5918, -10.7872, -4.2034], [-12.7846, -8.8411, -3.1754], [-6.2701, -2.9419, 0.5429], [-4.6162, -8.8232, -0.5375], [0.1564, -12.8258, 2.2429], [-11.0812, -6.913, -2.2305], [-8.0263, -12.7421, 1.4708], [-2.8783, -6.8883, -1.4571], [-3.5647, -6.8926, -4.2136], [-12.7766, -4.9186, -3.1671], [-6.2986, -14.6935, 0.5405], [-4.5621, -4.9256, -0.5023]]}}, {"defect": "Si on Rh's site", "stoichiometric": {"effective formation energy, eV": {"r²SCAN": 2.84, "PBEsol": 2.61, "RPBE": 2.6}, "log10 of its share of the sites at 400 °C": {"r²SCAN": -19.5, "PBEsol": -17.9, "RPBE": -17.8}}, "0.2 at.% more Rh": {"effective formation energy, eV": {"r²SCAN": 4.26, "PBEsol": 4.15, "RPBE": 3.94}, "log10 of its share of the sites at 400 °C": {"r²SCAN": -27.4, "PBEsol": -26.6, "RPBE": -25.0}}, "0.2 at.% more Si": {"effective formation energy, eV": {"r²SCAN": 0.12, "PBEsol": -0.02, "RPBE": 0.07}, "log10 of its share of the sites at 400 °C": {"r²SCAN": -3.9, "PBEsol": -3.1, "RPBE": -3.6}}, "r²SCAN relaxation volume": 1.3, "in r²SCAN": {"parts": [{"part": "Si on Rh's site", "site's multiplicity and symmetry": "4, .m.", "neighbours": {"Rh": "2 at 2.49, 4 at 2.52, 1 at 3.04", "Si": "2 at 2.67, 3 at 2.83"}, "Bader charge": 0.77, "Bader volume": 10.8}]}}, {"defect": "Rh interstitial", "stoichiometric": {"effective formation energy, eV": {"r²SCAN": 4.14, "PBEsol": 4.32, "RPBE": 3.81}, "log10 of its share of the sites at 400 °C": {"r²SCAN": -27.6, "PBEsol": -29.0, "RPBE": -25.2}}, "0.2 at.% more Rh": {"effective formation energy, eV": {"r²SCAN": 3.66, "PBEsol": 3.81, "RPBE": 3.36}, "log10 of its share of the sites at 400 °C": {"r²SCAN": -25.0, "PBEsol": -26.1, "RPBE": -22.8}}, "0.2 at.% more Si": {"effective formation energy, eV": {"r²SCAN": 5.04, "PBEsol": 5.2, "RPBE": 4.65}, "log10 of its share of the sites at 400 °C": {"r²SCAN": -32.8, "PBEsol": -34.0, "RPBE": -29.9}}, "r²SCAN relaxation volume": 22.9, "in r²SCAN": {"parts": [{"part": "Rh interstitial", "neighbours": {"Si": "1 at 2.21, 2 at 2.40", "Rh": "1 at 2.30, 1 at 2.39, 2 at 2.60"}, "Bader charge": -0.87, "Bader volume": 14.9}], "other atoms far off any site, with that distance": [["Rh", 0.79], ["Rh", 0.73]]}, "structure": {"elements, in order": "Si32Rh65", "positions": [[-4.165, -8.7746, 4.4695], [-3.8242, -10.7874, 0.5924], [-7.0431, -1.0021, -0.8134], [-1.2569, -6.8438, 2.8796], [-4.2728, -4.9026, 4.4794], [-4.0034, -6.8083, 0.78], [-6.9344, -12.7398, -0.7966], [-6.7495, -10.7873, -4.3018], [-9.7329, -8.8267, -2.8826], [-4.0588, -2.942, 0.8468], [-6.9343, -8.8348, -0.7966], [-6.7169, -6.8856, -4.4826], [-9.625, -4.9546, -2.8927], [-4.0034, -14.7664, 0.7799], [-7.043, -4.8818, -0.8134], [-7.0863, -10.7873, 2.5352], [1.2532, -8.8076, 4.5197], [-9.5088, -10.7873, 0.7774], [-1.547, -1.0159, -0.7203], [-6.6496, -6.894, 2.904], [1.279, -4.929, 4.4501], [-9.3977, -6.8486, 0.7936], [-1.5016, -12.788, -0.7957], [-12.1253, -10.7873, -4.4102], [-4.181, -8.8003, -2.912], [-9.1606, -2.942, 0.7131], [-1.5018, -8.7867, -0.7956], [-12.1096, -6.8352, -4.4581], [-4.2069, -4.9217, -2.8424], [-9.3976, -14.7261, 0.7936], [-1.547, -4.8681, -0.7203], [-0.7149, -10.7873, 2.9706], [-5.2763, -8.6553, 2.1288], [-5.6736, -2.942, -2.1263], [-2.5494, -8.6236, 1.3605], [-8.4431, -2.942, -1.6155], [-5.1534, -10.7872, 3.6151], [-1.8307, -8.812, 4.1605], [-0.9882, -10.7874, 0.5475], [-10.0157, -0.9996, -0.4761], [-5.3359, -4.8978, 2.2306], [-0.1206, -6.8531, 5.0831], [-2.5829, -4.8563, 1.4401], [-2.881, -6.8758, 5.9138], [-3.6038, -6.8186, 3.1766], [-1.8919, -4.9073, 4.2286], [-0.8264, -6.7882, 0.489], [-10.0714, -12.7702, -0.5163], [-10.796, -8.8315, -5.1315], [-5.5723, -10.7873, -2.2457], [-8.043, -8.873, -5.922], [-8.3327, -10.7873, -1.3915], [-9.1091, -10.7873, -4.1569], [-7.352, -8.822, -3.1335], [-0.5959, -2.942, 0.8917], [-10.0715, -8.8045, -0.5163], [-5.2761, -12.9192, 2.1289], [-5.5807, -6.8763, -2.279], [-2.5494, -12.9512, 1.3603], [-8.3411, -6.8535, -1.4482], [-9.0638, -6.9107, -4.1855], [-7.2906, -4.9175, -3.2015], [-0.8262, -14.7865, 0.489], [-10.0158, -4.8844, -0.4761], [0.1656, -8.7246, 2.1962], [-11.4159, -2.942, -1.5948], [-8.0332, -8.8697, 1.3883], [-3.049, -2.942, -1.39], [1.6743, -10.7873, 3.2281], [-7.2803, -8.9334, 4.1874], [-6.1894, -10.7873, 0.4488], [-4.6696, -0.9855, -0.4898], [0.1681, -4.9911, 2.331], [-5.5973, -6.9152, 5.1304], [-8.0431, -4.9394, 1.4793], [2.5984, -6.931, 5.9219], [1.9385, -6.9166, 3.1742], [-7.2838, -4.9339, 4.2043], [-6.3781, -6.8502, 0.4601], [-4.5557, -12.7794, -0.561], [-5.2919, -8.7383, -5.0311], [-11.0697, -10.7873, -2.1839], [-13.5032, -8.7899, -5.8828], [-2.8525, -10.7873, -1.5433], [-3.5899, -10.7873, -4.2228], [-12.7439, -8.7954, -3.1578], [-6.4491, -2.942, 0.5204], [-4.5556, -8.7953, -0.5609], [0.1656, -12.8501, 2.1962], [-11.0573, -6.814, -2.2317], [-8.0332, -12.7049, 1.3883], [-2.8617, -6.7983, -1.4402], [-3.5215, -6.8127, -4.1879], [-12.7404, -4.7959, -3.1747], [-6.3781, -14.7244, 0.4601], [-4.6696, -4.8984, -0.4898], [-2.9478, -10.7876, 2.7067]]}}, {"defect": "Rh interstitial", "stoichiometric": {"effective formation energy, eV": {"r²SCAN": 4.19, "PBEsol": 4.33, "RPBE": 3.86}, "log10 of its share of the sites at 400 °C": {"r²SCAN": -27.5, "PBEsol": -28.6, "RPBE": -25.1}}, "0.2 at.% more Rh": {"effective formation energy, eV": {"r²SCAN": 3.71, "PBEsol": 3.81, "RPBE": 3.41}, "log10 of its share of the sites at 400 °C": {"r²SCAN": -24.9, "PBEsol": -25.7, "RPBE": -22.7}}, "0.2 at.% more Si": {"effective formation energy, eV": {"r²SCAN": 5.09, "PBEsol": 5.2, "RPBE": 4.7}, "log10 of its share of the sites at 400 °C": {"r²SCAN": -32.7, "PBEsol": -33.5, "RPBE": -29.8}}, "r²SCAN relaxation volume": 21.7, "in r²SCAN": {"parts": [{"part": "Rh interstitial", "neighbours": {"Si": "1 at 2.18, 1 at 2.33, 1 at 2.63", "Rh": "1 at 2.26, 1 at 2.42, 1 at 2.50, 1 at 2.79"}, "Bader charge": -0.79, "Bader volume": 14.8}], "dumbbell": "Rh and Rh share Rh's site, 2.26 Å apart along about ⟨010⟩.", "other atoms far off any site, with that distance": [["Rh", 1.14]]}}, {"defect": "Rh interstitial", "stoichiometric": {"effective formation energy, eV": {"r²SCAN": 4.23, "PBEsol": 4.38, "RPBE": 3.89}, "log10 of its share of the sites at 400 °C": {"r²SCAN": -28.1, "PBEsol": -29.2, "RPBE": -25.6}}, "0.2 at.% more Rh": {"effective formation energy, eV": {"r²SCAN": 3.76, "PBEsol": 3.86, "RPBE": 3.45}, "log10 of its share of the sites at 400 °C": {"r²SCAN": -25.5, "PBEsol": -26.3, "RPBE": -23.2}}, "0.2 at.% more Si": {"effective formation energy, eV": {"r²SCAN": 5.14, "PBEsol": 5.25, "RPBE": 4.74}, "log10 of its share of the sites at 400 °C": {"r²SCAN": -33.3, "PBEsol": -34.2, "RPBE": -30.3}}, "r²SCAN relaxation volume": 22.6, "in r²SCAN": {"parts": [{"part": "Rh interstitial", "neighbours": {"Si": "1 at 2.21, 2 at 2.36", "Rh": "1 at 2.32, 1 at 2.39, 2 at 2.63, 2 at 2.84"}, "Bader charge": -0.99, "Bader volume": 15.3}], "other atoms far off any site, with that distance": [["Rh", 0.88], ["Rh", 0.74], ["Rh", 0.69]]}}, {"defect": "Si interstitial", "stoichiometric": {"effective formation energy, eV": {"r²SCAN": 3.98, "PBEsol": 4.03, "RPBE": 3.65}, "log10 of its share of the sites at 400 °C": {"r²SCAN": -26.6, "PBEsol": -27.0, "RPBE": -24.1}}, "0.2 at.% more Rh": {"effective formation energy, eV": {"r²SCAN": 4.92, "PBEsol": 5.06, "RPBE": 4.54}, "log10 of its share of the sites at 400 °C": {"r²SCAN": -31.9, "PBEsol": -32.8, "RPBE": -28.9}}, "0.2 at.% more Si": {"effective formation energy, eV": {"r²SCAN": 2.16, "PBEsol": 2.28, "RPBE": 1.96}, "log10 of its share of the sites at 400 °C": {"r²SCAN": -16.2, "PBEsol": -17.1, "RPBE": -14.7}}, "r²SCAN relaxation volume": 19.2, "in r²SCAN": {"parts": [{"part": "Si interstitial", "neighbours": {"Rh": "1 at 2.10, 1 at 2.22, 1 at 2.29, 2 at 2.51, 2 at 2.70", "Si": "2 at 2.45"}, "Bader charge": 1.47, "Bader volume": 7.4}], "dumbbell": "Si and Rh share Rh's site, 2.10 Å apart.", "other atoms far off any site, with that distance": [["Rh", 1.19], ["Rh", 0.68]]}, "structure": {"elements, in order": "Si33Rh64", "positions": [[-4.2106, -8.8018, 4.4984], [-4.0178, -10.7873, 0.7936], [-7.182, -0.8807, -0.6649], [-1.1984, -6.9202, 2.9063], [-4.218, -4.9091, 4.43], [-3.9474, -6.8045, 0.7683], [-6.932, -12.7603, -0.8188], [-6.6585, -10.7873, -4.4244], [-9.6779, -8.8201, -2.9323], [-3.912, -2.942, 0.7486], [-6.9323, -8.8146, -0.8184], [-6.6578, -6.8087, -4.4559], [-9.6702, -4.9277, -2.8634], [-3.9472, -14.7704, 0.7683], [-7.1819, -5.0038, -0.6646], [-6.2239, -10.7875, 2.9758], [1.3533, -8.7302, 4.4239], [-9.3347, -10.7872, 0.6332], [-1.5109, -1.0028, -0.8074], [-6.6783, -6.838, 2.8897], [1.2009, -4.9058, 4.4847], [-9.4694, -6.8572, 0.7894], [-1.5153, -12.7604, -0.7713], [-12.1877, -10.7872, -4.3093], [-4.2596, -8.8234, -2.8778], [-9.511, -2.9419, 0.8878], [-1.5153, -8.8141, -0.7715], [-12.139, -6.8914, -4.4728], [-4.1077, -4.9986, -2.938], [-9.4693, -14.7177, 0.7889], [-1.5112, -4.8811, -0.8075], [-1.4797, -10.7874, 2.5956], [-0.7054, -10.788, 5.8633], [-5.2779, -8.7537, 2.1972], [-5.1563, -2.9412, -3.3451], [-2.5591, -8.8695, 1.4441], [-8.4453, -2.9423, -1.3143], [-3.7231, -10.7874, 3.2206], [-1.8112, -8.9244, 4.2588], [-0.7881, -10.7872, 0.4225], [-10.0691, -0.9562, -0.4782], [-5.3221, -4.9168, 2.277], [-0.1452, -6.851, 5.1087], [-2.6355, -4.9007, 1.3928], [-2.8772, -6.8417, 5.8976], [-3.5452, -6.8864, 3.1531], [-1.8546, -4.9096, 4.1725], [-0.9075, -6.8689, 0.5003], [-10.0446, -12.7559, -0.559], [-10.7822, -8.8122, -5.0851], [-5.6192, -10.7875, -2.1783], [-8.0956, -8.8289, -5.9693], [-8.3219, -10.7873, -1.5143], [-9.0382, -10.7872, -4.2304], [-7.3144, -8.8195, -3.1895], [-0.9153, -2.9421, 0.5417], [-10.0447, -8.8185, -0.5592], [-5.2779, -12.8213, 2.1974], [-5.6053, -6.8781, -2.2531], [-2.559, -12.705, 1.4442], [-8.3374, -6.8875, -1.4644], [-9.0046, -6.8428, -4.2091], [-7.2707, -4.8047, -3.1032], [-0.9074, -14.7057, 0.5004], [-10.0693, -4.9281, -0.4777], [0.1954, -8.7849, 2.1769], [-11.0795, -2.9424, -2.1335], [-8.0093, -8.661, 1.3569], [-2.8816, -2.9419, -1.5136], [2.4219, -10.7878, 2.7722], [-7.2462, -8.8156, 4.158], [-6.4202, -10.7875, 0.5495], [-4.7377, -1.072, -0.6173], [0.1212, -4.9153, 2.2494], [-5.5827, -6.8585, 5.1077], [-8.0705, -4.8827, 1.5119], [2.5564, -6.946, 5.9299], [1.8733, -6.8336, 3.1651], [-7.3431, -4.9154, 4.2487], [-6.2799, -6.8177, 0.4991], [-4.5735, -12.7731, -0.5008], [-5.3389, -8.8141, -5.113], [-11.0309, -10.7871, -2.251], [-13.5308, -8.8463, -5.8503], [-2.8804, -10.7872, -1.4053], [-3.6449, -10.7873, -4.1309], [-12.8036, -8.8138, -3.1135], [-6.3325, -2.9418, 0.7192], [-4.5738, -8.8016, -0.501], [0.1956, -12.7887, 2.1769], [-11.0429, -6.8708, -2.2547], [-8.0089, -12.9141, 1.3567], [-2.9038, -6.7833, -1.4322], [-3.5876, -6.8953, -4.1971], [-12.7068, -4.914, -3.204], [-6.2798, -14.7572, 0.4987], [-4.7375, -4.812, -0.617]]}}, {"defect": "Si interstitial", "stoichiometric": {"effective formation energy, eV": {"r²SCAN": 4.18, "PBEsol": 4.19, "RPBE": 3.87}, "log10 of its share of the sites at 400 °C": {"r²SCAN": -28.0, "PBEsol": -28.0, "RPBE": -25.7}}, "0.2 at.% more Rh": {"effective formation energy, eV": {"r²SCAN": 5.13, "PBEsol": 5.21, "RPBE": 4.76}, "log10 of its share of the sites at 400 °C": {"r²SCAN": -33.2, "PBEsol": -33.8, "RPBE": -30.5}}, "0.2 at.% more Si": {"effective formation energy, eV": {"r²SCAN": 2.37, "PBEsol": 2.43, "RPBE": 2.18}, "log10 of its share of the sites at 400 °C": {"r²SCAN": -17.6, "PBEsol": -18.1, "RPBE": -16.2}}, "r²SCAN relaxation volume": 16.9, "in r²SCAN": {"parts": [{"part": "Si interstitial", "neighbours": {"Rh": "1 at 2.16, 1 at 2.26, 2 at 2.29, 2 at 2.56", "Si": "1 at 2.21, 1 at 2.49"}}], "dumbbell": "Si and Si share Si's site, 2.21 Å apart.", "other atoms far off any site, with that distance": [["Si", 1.07]]}}], "run_times": ["r²SCAN relaxation of the crystal, and its stresses in each functional, in our DFT code (12 atoms): 176 s on 16 vCPUs (AMD EPYC).", "r²SCAN relaxation in our DFT code (96 atoms): 24 s on 16 vCPUs (AMD EPYC).", "r²SCAN single point, with a search for lower electronic states, in our DFT code (96 atoms): 372 s on 16 vCPUs (AMD EPYC).", "PBEsol single point, with a search for lower electronic states, in our DFT code (96 atoms): 232 s on 16 vCPUs (AMD EPYC).", "RPBE single point, with a search for lower electronic states, in our DFT code (96 atoms): 174 s on 16 vCPUs (AMD EPYC).", "r²SCAN vibrations in our DFT code, 8 runs (95 to 97 atoms): 31 to 612 s each on one H200.", "search for forms on a learned potential, 6 runs (95 to 97 atoms): 43 to 257 s each on 16 vCPUs (AMD EPYC, Intel Xeon).", "r²SCAN single points on proposed structures in our DFT code, 6 runs (95 to 97 atoms): 75 to 310 s each on 16 vCPUs (AMD EPYC, Intel Xeon).", "r²SCAN relaxation in our DFT code, 12 runs (95 to 97 atoms): 10 to 17 s each on one H200.", "r²SCAN single point, with a search for lower electronic states, in our DFT code, 11 runs (95 to 97 atoms): 20 to 34 s each on one H200.", "PBEsol single point, with a search for lower electronic states, in our DFT code, 11 runs (95 to 97 atoms): 16 to 22 s each on one H200.", "RPBE single point, with a search for lower electronic states, in our DFT code, 11 runs (95 to 97 atoms): 13 to 29 s each on one H200."]}